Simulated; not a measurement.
{"material": "I4₁/amd Mo₂N(100) on Fm-3m K₂Se(110)", "family": "metals on semiconductors and insulators", "design": {"substrate": "K2Se", "film": "Mo2N", "fit": 1}, "method": "One abrupt interface between two stoichiometric slabs in vacuum, at 0 K, with the film strained to the substrate. Indices are on the axes of each space group's standard setting. Each crystal was relaxed beforehand in r²SCAN+rVV10 in VASP. The learned potential PET-MAD ranked its faces and endings, and with D3 chose the arrangement, and but for magnetic metals and some other magnets set the film's thinning and inner displacements and each slab's far face, which DFT holds as they are. r²SCAN+rVV10 in our DFT code (PAW, 480 eV, dipole correction) relaxed up to 6 Å on each side of the interface, and the same atoms of each slab alone, for up to three pairs of endings. The values are those of the pair with the highest work of separation less the cost of its two cuts, which is the potential's less what the bare slabs gain in DFT. Band edges are those of the unstrained bulk crystals in HSE06, plus any spin–orbit shift from r²SCAN in VASP, lined up by the atoms' potentials in each slab's middle, and followed to the interface along any field there.", "check_against_measurements": {"summary": "The barriers were compared with published measurements on 249 pairs, whatever face was measured and with a pair's two barriers related by its measured gap, and were 0.45 eV off for electrons and 0.53 for holes (root mean square), with the largest misses on wide gaps. Their differences between two substrates under one metal beat predicting none, though for electrons only narrowly without the gaps of over 5 eV, but those between two metals on one substrate didn't: they were 0.44 eV off against 0.38, though 70% of those measured at 0.2 eV or more had the right sign. The works were compared with those of 62 pairs, mostly from liquid drops on ceramics or glass and then raised by 28% (the median by which the solid metals' calculated surface energies exceed their liquids' measured surface tensions), and were 0.76 J/m² too high on average, most of all on nitrides, SiC and diamond, and their differences were worse than predicting none (1.04 against 0.54 J/m²). The dipole is unchecked. Where two metals' barriers were calculated to differ by 0.65 eV or more, the measured difference was typically a third of that, so a ranking of metals is the calculation's, and may not hold in real contacts. The 25 electron barriers that were calculated at 0.6 eV or less, with 1.5 eV or more for holes, were 0.5 eV too low on average. About a fifth of the library was added after this comparison: most of its magnets, ordered alloys and semimetals, every crystal of over 24 atoms, and those with Pr, Nd or a noble gas. Eleven electron barriers with those metals, seven of them Cr's, were then 0.77 eV off, or 0.43 without Cr on BN, which was 2.2 eV too low. Three more were stopped unfinished.", "properties": {"electron barrier": {"bar": "missed, with an error in a change of substrate of 0.63 eV, against a bar of 0.40 and 1.31 for predicting no change", "least_change_taken_as_resolved": "0.65 eV"}, "hole barrier": {"bar": "missed, with an error in a change of substrate of 0.80 eV, against a bar of 0.40 and 1.71 for predicting no change", "least_change_taken_as_resolved": "0.8 eV"}}, "failed": {"a barrier's change between two metals on one substrate": "an error of 0.44 eV, against a bar of 0.40 and 0.38 for predicting no change", "work of separation": "an error in a change of 1.04 J/m², against a bar of 0.45 and 0.54 for predicting no change"}}, "known_limit": "Against measurements of liquid metals on crystals with a gap, this method's works of separation did worse than predicting no change. They are those of ideal, clean faces, and can be many times the measured ones, above all on diamond, SiC and nitrides. Our DFT code often warns that a k-mesh, which is shifted off Γ, lacks the crystal's symmetry. For 107 bulk crystals with that warning, the HSE06 gaps were within 0.1 eV of VASP's. Its effect on the slabs is untested.", "warnings": ["Nothing tests how far the two crystals would react in time, or whether this interface could be grown. Other faces, endings or oxygen contents can give very different values."], "caution": "Some of these results are doubtful; see the notes after them.", "substrate": {"formula": "K2Se", "space_group": "Fm-3m", "lattice_lengths_A": [7.636, 7.636, 7.636], "face": "(110)", "cells_in_the_ending": 1, "outer_planes_before_relaxing": "K₂Se, K₂Se at 2.7 Å", "on_the_relaxed_bare_face": "each element's outermost atom lies at a depth of 0.0 Å for K and 0.1 Å for Se", "hse06_gap_eV": 2.96, "r2scan_rvv10_gap_without_spin_orbit_coupling_eV": 2.48, "spin_orbit_coupling_included": true, "bare_ionisation_energy_eV": 4.55, "bare_electron_affinity_eV": 1.59}, "film": {"formula": "Mo2N", "space_group": "I4_1/amd", "lattice_lengths_A": [4.255, 4.255, 7.913], "face": "(100)", "cells_in_the_ending": 1, "outer_planes_before_relaxing": "Mo₄N₂, Mo₄N₂ at 2.1 Å", "on_the_relaxed_bare_face": "each element's outermost atom lies at a depth of 0.0 Å for N and 0.4 Å for Mo", "note": "The lattice lengths are the unstrained crystal's, and the bare levels the strained film's.", "bare_work_function_eV": 4.26}, "fit": "4 cells of Mo₂N(100) on 3 of K₂Se(110), with [001] along [001], in 123.7 Å² and 207 atoms; the film is strained by −3.5% and −4.8% in the plane and +2.8% along its normal", "values": {"electron_barrier_eV": 0.25, "hole_barrier_eV": 2.71, "work_of_separation_J_per_m2": 0.87, "shortest_distance_across_A": 2.57, "interface_dipole_eV": 2.43}, "standard_errors": {"electron_barrier_eV": 0.2, "hole_barrier_eV": 0.2, "interface_dipole_eV": 0.2}, "definitions": {"electron_barrier_eV": "The substrate's conduction edge less the Fermi level.", "hole_barrier_eV": "The Fermi level less the substrate's valence edge.", "work_of_separation_J_per_m2": "The energy to part the interface into two relaxed slabs, with the film still strained.", "shortest_distance_across_A": "The shortest distance between an atom of the substrate and one of the film.", "interface_dipole_eV": "How far joining raises the film's levels against the substrate's, from where a common vacuum level puts them.", "standard_errors": "Rough allowances for tied endings, a field in a slab, charge in r²SCAN's bands or a semimetal's gap on the k-mesh. They aren't statistical, and leave out the method's own error."}, "search": ["the learned potential PET-MAD, with D3's dispersion, relaxed 32 placings, and has a work of separation of 0.86 J/m² for this one", "K₂Se ends, before relaxing and in one cell of its face, in K₂Se, K₂Se at 2.7 Å", "Mo₂N ends, before relaxing and in one cell of its face, in Mo₄N₂, Mo₄N₂ at 2.1 Å"], "other_endings": [], "bonding": "shortest distance across 2.57 Å (N–K, the film's atom first); contacts within 1.17 times their covalent radii and 0.7 Å of both atoms' shortest: N–K 5.7 per nm² at 2.57–3.10 Å, Mo–Se 4.0 per nm² at 2.70–2.85 Å, Mo–K 4.0 per nm² at 3.15–3.28 Å", "structure": {"cell_A": [[0.0, 7.636, 0.0], [-16.199, 0.0, 0.0], [0.0, 0.0, 43.2]], "symbols": "K K Se K K Se K K Se K K Se K K Se K K Se K K Se K K Se K K Se K K Se K K Se K K Se K K Se K K Se K K Se K K Se K K Se K K Se K K Se K K Se K K Se Mo Mo Mo Mo N N Mo Mo Mo Mo N N Mo Mo Mo Mo N N Mo Mo Mo Mo N N Mo Mo Mo Mo N N Mo Mo Mo Mo N N Mo Mo Mo Mo N N Mo Mo Mo Mo N N Mo Mo Mo Mo N N Mo Mo Mo Mo N N Mo Mo Mo Mo N N Mo Mo Mo Mo N N Mo Mo Mo Mo N N Mo Mo Mo Mo N N Mo Mo Mo Mo N N Mo Mo Mo Mo N N Mo Mo Mo Mo N N Mo Mo Mo Mo N N Mo Mo Mo Mo N N Mo Mo Mo Mo N N Mo Mo Mo Mo N N Mo Mo Mo Mo N N Mo Mo Mo Mo N N Mo Mo Mo Mo N N", "substrate_atoms": 63, "positions_from_the_learned_potential_A": [[-8.1, 1.77, 6.55], [-8.1, 5.87, 6.54], [-5.41, 7.63, 6.68], [-5.4, 5.72, 9.26], [-10.8, 1.92, 9.26], [-8.11, 3.82, 9.14], [-8.1, 1.91, 11.91], [-8.1, 5.73, 11.91], [-10.8, 0.0, 11.91], [-10.8, 5.73, 14.61], [-5.4, 1.91, 14.61], [-8.1, 3.82, 14.61], [-8.1, 1.91, 17.31], [-8.1, 5.73, 17.31], [-10.8, 0.0, 17.31], [-10.8, 5.65, 19.94], [-10.81, 1.9, 19.93], [-8.08, 3.79, 19.93], [-8.25, 1.76, 22.46], [-8.05, 5.58, 22.58], [-10.82, 7.44, 22.67], [-2.7, 1.77, 6.55], [-2.7, 5.87, 6.54], [-0.01, 7.63, 6.68], [-0.0, 5.72, 9.26], [-5.4, 1.92, 9.26], [-2.71, 3.82, 9.14], [-2.7, 1.91, 11.91], [-2.7, 5.73, 11.91], [-5.4, 0.0, 11.91], [-5.4, 5.73, 14.61], [-0.0, 1.91, 14.61], [-2.7, 3.82, 14.61], [-2.7, 1.91, 17.31], [-2.7, 5.73, 17.31], [-5.4, 0.0, 17.31], [-5.43, 5.71, 19.95], [-5.42, 1.93, 20.01], [-2.72, 3.84, 20.01], [-2.74, 1.94, 22.62], [-2.68, 5.89, 22.5], [-5.51, 0.11, 23.09], [-13.5, 1.77, 6.55], [-13.5, 5.87, 6.54], [-10.81, 7.63, 6.68], [-10.8, 5.72, 9.26], [-0.0, 1.92, 9.26], [-13.51, 3.82, 9.14], [-13.5, 1.91, 11.91], [-13.5, 5.73, 11.91], [0.0, 0.0, 11.91], [0.0, 5.73, 14.61], [-10.8, 1.91, 14.61], [-13.5, 3.82, 14.61], [-13.5, 1.91, 17.31], [-13.5, 5.73, 17.31], [0.0, 0.0, 17.31], [-16.18, 5.71, 19.94], [-16.2, 1.95, 20.01], [-13.55, 3.8, 19.94], [-13.37, 1.75, 22.45], [-13.57, 5.62, 22.58], [-16.14, 0.17, 23.07], [-12.9, 7.08, 36.29], [-10.87, 1.4, 36.29], [-14.92, 5.03, 36.13], [-12.9, 3.45, 36.13], [-10.87, 6.96, 36.65], [-12.9, 1.52, 36.66], [-14.92, 3.05, 34.13], [-12.89, 5.44, 34.13], [-12.9, 1.27, 34.26], [-10.87, 7.21, 34.25], [-12.9, 3.36, 34.09], [-10.87, 5.13, 34.09], [-12.9, 6.94, 31.93], [-10.87, 1.55, 31.93], [-14.92, 5.09, 31.94], [-12.9, 3.4, 31.94], [-10.87, 7.15, 32.1], [-12.9, 1.34, 32.1], [-14.92, 3.12, 29.85], [-12.9, 5.39, 29.86], [-12.89, 1.27, 29.87], [-10.87, 7.22, 29.84], [-12.9, 3.34, 29.73], [-10.87, 5.16, 29.73], [-12.88, 6.88, 27.67], [-10.87, 1.59, 27.62], [-14.91, 5.1, 27.5], [-12.89, 3.4, 27.63], [-10.87, 7.16, 27.67], [-12.9, 1.31, 27.74], [-14.85, 3.22, 25.48], [-12.86, 5.11, 25.58], [-12.87, 1.38, 25.7], [-10.87, 7.44, 25.33], [-12.87, 3.16, 24.7], [-10.87, 5.33, 25.32], [-0.75, 7.08, 36.29], [-14.92, 1.4, 36.29], [-2.77, 5.03, 36.13], [-0.75, 3.45, 36.13], [-14.92, 6.96, 36.65], [-0.75, 1.52, 36.66], [-2.77, 3.05, 34.13], [-0.75, 5.44, 34.13], [-0.75, 1.27, 34.26], [-14.92, 7.21, 34.25], [-0.75, 3.36, 34.09], [-14.92, 5.13, 34.09], [-0.75, 6.94, 31.93], [-14.92, 1.55, 31.93], [-2.77, 5.09, 31.94], [-0.75, 3.4, 31.94], [-14.92, 7.15, 32.1], [-0.75, 1.34, 32.1], [-2.77, 3.12, 29.85], [-0.74, 5.38, 29.85], [-0.74, 1.28, 29.86], [-14.92, 7.22, 29.85], [-0.75, 3.34, 29.66], [-14.92, 5.16, 29.67], [-0.73, 6.89, 27.63], [-14.93, 1.61, 27.62], [-2.77, 5.11, 27.57], [-0.74, 3.39, 27.52], [-14.91, 7.18, 27.69], [-0.75, 1.32, 27.71], [-2.77, 3.34, 25.54], [-0.72, 5.23, 25.51], [-0.74, 1.17, 25.54], [-14.87, 7.34, 25.54], [-0.73, 3.17, 25.18], [-14.88, 5.31, 25.21], [-4.8, 7.08, 36.29], [-2.77, 1.4, 36.29], [-6.82, 5.03, 36.13], [-4.8, 3.45, 36.13], [-2.77, 6.96, 36.65], [-4.8, 1.52, 36.66], [-6.82, 3.05, 34.13], [-4.8, 5.44, 34.13], [-4.8, 1.27, 34.26], [-2.77, 7.21, 34.25], [-4.8, 3.36, 34.09], [-2.77, 5.13, 34.09], [-4.8, 6.94, 31.93], [-2.77, 1.55, 31.93], [-6.82, 5.09, 31.94], [-4.8, 3.4, 31.94], [-2.77, 7.15, 32.1], [-4.8, 1.34, 32.1], [-6.82, 3.12, 29.85], [-4.8, 5.38, 29.85], [-4.8, 1.28, 29.86], [-2.77, 7.22, 29.87], [-4.8, 3.34, 29.66], [-2.77, 5.16, 29.66], [-4.82, 6.89, 27.64], [-2.77, 1.64, 27.65], [-6.83, 5.1, 27.51], [-4.8, 3.39, 27.52], [-2.77, 7.2, 27.76], [-4.79, 1.32, 27.71], [-6.89, 3.23, 25.49], [-4.82, 5.23, 25.51], [-4.79, 1.19, 25.55], [-2.77, 7.25, 25.74], [-4.82, 3.18, 25.17], [-2.77, 5.36, 25.1], [-8.85, 7.08, 36.29], [-6.82, 1.4, 36.29], [-10.87, 5.03, 36.13], [-8.85, 3.45, 36.13], [-6.82, 6.96, 36.65], [-8.85, 1.52, 36.66], [-10.87, 3.05, 34.13], [-8.85, 5.44, 34.13], [-8.85, 1.27, 34.26], [-6.82, 7.21, 34.25], [-8.85, 3.36, 34.09], [-6.82, 5.13, 34.09], [-8.85, 6.94, 31.93], [-6.82, 1.55, 31.93], [-10.87, 5.09, 31.94], [-8.85, 3.4, 31.94], [-6.82, 7.15, 32.1], [-8.85, 1.34, 32.1], [-10.87, 3.12, 29.84], [-8.84, 5.39, 29.86], [-8.85, 1.27, 29.87], [-6.83, 7.22, 29.84], [-8.85, 3.34, 29.73], [-6.82, 5.16, 29.68], [-8.86, 6.88, 27.67], [-6.81, 1.61, 27.62], [-10.87, 5.07, 27.53], [-8.85, 3.4, 27.64], [-6.84, 7.18, 27.69], [-8.84, 1.31, 27.74], [-10.87, 3.2, 25.43], [-8.89, 5.11, 25.59], [-8.86, 1.39, 25.69], [-6.87, 7.36, 25.54], [-8.87, 3.17, 24.69], [-6.86, 5.32, 25.23]], "relaxed_positions_A": [[-8.1, 1.77, 6.55], [-8.1, 5.87, 6.54], [-5.41, 7.63, 6.68], [-5.4, 5.72, 9.26], [-10.8, 1.92, 9.26], [-8.11, 3.82, 9.14], [-8.1, 1.91, 11.91], [-8.1, 5.73, 11.91], [-10.8, 0.0, 11.91], [-10.8, 5.73, 14.61], [-5.4, 1.91, 14.61], [-8.1, 3.82, 14.61], [-8.1, 1.91, 17.31], [-8.1, 5.73, 17.31], [-10.8, 0.0, 17.31], [-10.81, 5.61, 19.97], [-10.81, 1.85, 20.0], [-8.09, 3.79, 19.9], [-8.33, 1.7, 22.44], [-8.05, 5.51, 22.67], [-10.83, 7.29, 22.65], [-2.7, 1.77, 6.55], [-2.7, 5.87, 6.54], [-0.01, 7.63, 6.68], [-0.0, 5.72, 9.26], [-5.4, 1.92, 9.26], [-2.71, 3.82, 9.14], [-2.7, 1.91, 11.91], [-2.7, 5.73, 11.91], [-5.4, 0.0, 11.91], [-5.4, 5.73, 14.61], [0.0, 1.91, 14.61], [-2.7, 3.82, 14.61], [-2.7, 1.91, 17.31], [-2.7, 5.73, 17.31], [-5.4, 0.0, 17.31], [-5.47, 5.74, 20.05], [-5.42, 1.96, 20.06], [-2.71, 3.89, 19.96], [-2.73, 2.2, 22.7], [-2.72, 6.22, 22.31], [-5.56, 0.18, 23.0], [-13.5, 1.77, 6.55], [-13.5, 5.87, 6.54], [-10.81, 7.63, 6.68], [-10.8, 5.72, 9.26], [-0.0, 1.92, 9.26], [-13.51, 3.82, 9.14], [-13.5, 1.91, 11.91], [-13.5, 5.73, 11.91], [0.0, 0.0, 11.91], [0.0, 5.73, 14.61], [-10.8, 1.91, 14.61], [-13.5, 3.82, 14.61], [-13.5, 1.91, 17.31], [-13.5, 5.73, 17.31], [0.0, 0.0, 17.31], [-16.15, 5.75, 20.05], [-16.21, 1.96, 20.06], [-13.54, 3.79, 19.9], [-13.31, 1.7, 22.43], [-13.6, 5.52, 22.67], [-16.1, 0.19, 23.0], [-12.87, 7.07, 36.37], [-10.85, 1.39, 36.37], [-14.9, 5.02, 36.21], [-12.88, 3.44, 36.21], [-10.85, 6.95, 36.73], [-12.88, 1.51, 36.74], [-14.9, 3.04, 34.21], [-12.87, 5.43, 34.21], [-12.87, 1.26, 34.34], [-10.85, 7.2, 34.33], [-12.88, 3.35, 34.17], [-10.85, 5.12, 34.17], [-12.88, 6.94, 32.01], [-10.85, 1.54, 32.01], [-14.9, 5.08, 32.02], [-12.88, 3.4, 32.02], [-10.85, 7.14, 32.18], [-12.88, 1.33, 32.18], [-14.91, 3.13, 29.86], [-12.87, 5.37, 29.88], [-12.89, 1.27, 29.92], [-10.85, 7.23, 29.89], [-12.88, 3.33, 29.87], [-10.85, 5.17, 29.86], [-12.86, 6.94, 27.81], [-10.85, 1.59, 27.58], [-14.89, 5.07, 27.62], [-12.87, 3.41, 27.73], [-10.85, 7.16, 27.65], [-12.86, 1.35, 27.71], [-14.84, 3.17, 25.54], [-12.86, 5.03, 25.7], [-12.84, 1.42, 25.66], [-10.85, 7.41, 25.35], [-12.87, 3.22, 24.62], [-10.85, 5.32, 25.5], [-0.73, 7.07, 36.37], [-14.9, 1.39, 36.37], [-2.75, 5.02, 36.21], [-0.73, 3.44, 36.21], [-14.9, 6.95, 36.73], [-0.73, 1.51, 36.74], [-2.75, 3.04, 34.21], [-0.72, 5.43, 34.21], [-0.73, 1.26, 34.34], [-14.9, 7.2, 34.33], [-0.73, 3.35, 34.17], [-14.9, 5.12, 34.17], [-0.73, 6.94, 32.01], [-14.9, 1.54, 32.01], [-2.75, 5.08, 32.02], [-0.73, 3.4, 32.02], [-14.9, 7.14, 32.18], [-0.73, 1.33, 32.18], [-2.75, 3.12, 29.89], [-0.72, 5.35, 29.85], [-0.73, 1.26, 29.9], [-14.89, 7.22, 29.89], [-0.73, 3.32, 29.81], [-14.89, 5.17, 29.82], [-0.71, 6.93, 27.68], [-14.9, 1.56, 27.69], [-2.75, 5.08, 27.73], [-0.74, 3.42, 27.61], [-14.89, 7.14, 27.67], [-0.73, 1.36, 27.69], [-2.75, 3.43, 25.67], [-0.76, 5.3, 25.53], [-0.75, 1.08, 25.49], [-14.87, 7.39, 25.51], [-0.71, 3.16, 25.38], [-14.91, 5.3, 25.38], [-4.78, 7.07, 36.37], [-2.75, 1.39, 36.37], [-6.8, 5.02, 36.21], [-4.78, 3.44, 36.21], [-2.75, 6.95, 36.73], [-4.78, 1.51, 36.74], [-6.8, 3.04, 34.21], [-4.77, 5.43, 34.21], [-4.78, 1.26, 34.34], [-2.75, 7.2, 34.33], [-4.78, 3.35, 34.17], [-2.75, 5.12, 34.17], [-4.78, 6.94, 32.01], [-2.75, 1.54, 32.01], [-6.8, 5.08, 32.02], [-4.78, 3.4, 32.02], [-2.75, 7.14, 32.18], [-4.78, 1.33, 32.18], [-6.79, 3.13, 29.86], [-4.78, 5.35, 29.85], [-4.77, 1.26, 29.9], [-2.75, 7.21, 29.91], [-4.77, 3.32, 29.81], [-2.75, 5.17, 29.87], [-4.79, 6.93, 27.68], [-2.75, 1.55, 27.79], [-6.81, 5.08, 27.62], [-4.76, 3.42, 27.61], [-2.75, 7.14, 27.74], [-4.78, 1.36, 27.69], [-6.86, 3.18, 25.54], [-4.74, 5.3, 25.53], [-4.75, 1.08, 25.49], [-2.75, 7.04, 25.7], [-4.8, 3.16, 25.38], [-2.75, 5.25, 24.69], [-8.82, 7.07, 36.37], [-6.8, 1.39, 36.37], [-10.85, 5.02, 36.21], [-8.83, 3.44, 36.21], [-6.8, 6.95, 36.73], [-8.83, 1.51, 36.74], [-10.85, 3.04, 34.21], [-8.82, 5.43, 34.21], [-8.82, 1.26, 34.34], [-6.8, 7.2, 34.33], [-8.83, 3.35, 34.17], [-6.8, 5.12, 34.17], [-8.83, 6.94, 32.01], [-6.8, 1.54, 32.01], [-10.85, 5.08, 32.02], [-8.83, 3.4, 32.02], [-6.8, 7.14, 32.18], [-8.83, 1.33, 32.18], [-10.85, 3.13, 29.85], [-8.83, 5.37, 29.88], [-8.81, 1.27, 29.92], [-6.81, 7.22, 29.89], [-8.82, 3.33, 29.87], [-6.81, 5.17, 29.82], [-8.84, 6.94, 27.81], [-6.8, 1.56, 27.69], [-10.85, 5.08, 27.61], [-8.83, 3.41, 27.73], [-6.81, 7.14, 27.67], [-8.84, 1.35, 27.71], [-10.85, 3.19, 25.43], [-8.84, 5.03, 25.69], [-8.86, 1.42, 25.66], [-6.83, 7.39, 25.51], [-8.83, 3.22, 24.62], [-6.79, 5.3, 25.38]], "largest_force_eV_per_A": 0.064}, "notes_on_the_results": {"warnings": ["The Fermi level has reached r²SCAN's own conduction band, whose carriers hold it back, so the barriers are less sure. The edges are read just behind the relaxed atoms."]}, "run_times": ["structure search with the learned potential PET-MAD and D3 (207 atoms): 368 s on 16 vCPUs (AMD EPYC).", "r²SCAN+rVV10 potentials and edges of a bulk crystal in our DFT code (3 atoms): 5 s on 16 vCPUs (AMD EPYC).", "HSE06 band edges of a bulk crystal in our DFT code (3 atoms): 11 s on 16 vCPUs (AMD EPYC).", "r²SCAN+rVV10 relaxation of a slab in our DFT code, 3 runs (63 to 207 atoms): 64 to 1,172 s each on 16 vCPUs (Intel Xeon).", "r²SCAN+rVV10 single point of a slab in our DFT code (207 atoms): 203 s on 60 vCPUs (Intel Xeon).", "r²SCAN+rVV10 single point of a slab in our DFT code, 2 runs (63 to 144 atoms): 92 to 148 s each on 16 vCPUs (Intel Xeon)."]}